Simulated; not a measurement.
{"material": "I-42m Ag₂ZnSnS₄(001) on P6₃mc GaN(11-20)", "family": "junctions of semiconductors and insulators", "design": {"substrate": "GaN", "film": "Ag2ZnSnS4", "fit": 1}, "method": "One abrupt interface between two stoichiometric slabs in vacuum, at 0 K, with the film strained to the substrate. Indices are on the axes of each space group's standard setting. Each crystal was relaxed beforehand in r²SCAN+rVV10 in VASP. The learned potential PET-MAD ranked its faces and endings, and with D3 chose the arrangement, and but for magnetic metals and some other magnets set the film's thinning and inner displacements and each slab's far face, which DFT holds as they are. r²SCAN+rVV10 in our DFT code (PAW, 480 eV, dipole correction) relaxed up to 6 Å on each side of the interface, and the same atoms of each slab alone, for up to three pairs of endings. The values are those of the pair with the highest work of separation less the cost of its two cuts, which is the potential's less what the bare slabs gain in DFT. Band edges are those of the unstrained bulk crystals in HSE06, plus any spin–orbit shift from r²SCAN in VASP, lined up by the atoms' potentials in each slab's middle, and followed to the interface along any field there.", "check_against_measurements": {"summary": "The valence offsets were compared with published measurements on 103 pairs, whatever face was measured, and the conduction offsets on 40, many of them derived from measured gaps. They were 0.91 and 0.93 eV off (root mean square). Half of the valence offsets were within 0.38 eV, but 19 missed by over 1 eV, and the worst by 3.9 eV. Sorted afterwards, those with a face that is said to be made neutral by a partly filled plane, or with a warning of a field, did no better than predicting no change, and those with a gap of over 6 eV were about 1.2 eV off. The work and the dipole are unchecked. About a fifth of the library was added after this comparison: most of its magnets, ordered alloys and semimetals, every crystal of over 24 atoms, and those with Pr, Nd or a noble gas.", "properties": {"valence offset": {"bar": "missed, with a mean error in a change of 0.92 eV, against a bar of 0.35 and 1.76 for predicting no change", "least_change_taken_as_resolved": "0.95 eV"}, "conduction offset": {"bar": "missed, with a mean error in a change of 0.70 eV, against a bar of 0.35 and 1.42 for predicting no change", "least_change_taken_as_resolved": "0.95 eV"}}}, "warnings": ["Nothing tests how far the two crystals would react in time, or whether this interface could be grown. Other faces, endings or oxygen contents can give very different values."], "caution": "Some of these results are doubtful; see the notes after them.", "substrate": {"formula": "GaN", "space_group": "P6_3mc", "lattice_lengths_A": [3.182, 3.182, 5.183], "face": "(11-20)", "cells_in_the_ending": 1, "outer_planes_before_relaxing": "Ga₂N₂, Ga₂N₂ at 1.6 Å", "on_the_relaxed_bare_face": "each element's outermost atom lies at a depth of 0.0 Å for N and 0.2 Å for Ga", "hse06_gap_eV": 3.2, "r2scan_rvv10_gap_without_spin_orbit_coupling_eV": 2.32, "spin_orbit_coupling_included": true, "bare_ionisation_energy_eV": 6.62, "bare_electron_affinity_eV": 3.43}, "film": {"formula": "Ag2ZnSnS4", "space_group": "I-42m", "lattice_lengths_A": [5.451, 5.451, 12.152], "face": "(001)", "cells_in_the_ending": 1, "outer_planes_before_relaxing": "Ag, S₂ at 1.6 Å (the cut goes through a plane of Ag₂, and leaves it partly filled, with Ag)", "on_the_relaxed_bare_face": "each element's outermost atom lies at a depth of 0.0 Å for Ag, 0.4 Å for S, 1.8 Å for Zn and 1.9 Å for Sn", "note": "The lattice lengths are the unstrained crystal's, and the bare levels the strained film's.", "hse06_gap_eV": 1.32, "r2scan_rvv10_gap_without_spin_orbit_coupling_eV": 0.64, "spin_orbit_coupling_included": true, "bare_ionisation_energy_eV": 5.59, "bare_electron_affinity_eV": 4.27}, "fit": "1 cell of Ag₂ZnSnS₄(001) on 1 of GaN(11-20), with [100] along [0001], in 28.6 Å² and 80 atoms; the film is strained by +1.1% and −4.9% in the plane and +2.3% along its normal", "values": {"valence_offset_eV": 0.26, "conduction_offset_eV": -1.62, "work_of_separation_J_per_m2": 1.17, "shortest_distance_across_A": 2.17, "interface_dipole_eV": -0.78, "alignment": "straddling (type I), with the lower conduction edge in Ag₂ZnSnS₄ and the higher valence edge in Ag₂ZnSnS₄"}, "standard_errors": {}, "definitions": {"valence_offset_eV": "The film's valence edge less the substrate's.", "conduction_offset_eV": "The film's conduction edge less the substrate's.", "work_of_separation_J_per_m2": "The energy to part the interface into two relaxed slabs, with the film still strained.", "shortest_distance_across_A": "The shortest distance between an atom of the substrate and one of the film.", "interface_dipole_eV": "How far joining raises the film's levels against the substrate's, from where a common vacuum level puts them."}, "search": ["the learned potential PET-MAD, with D3's dispersion, relaxed 32 placings, and has a work of separation of 1.15 J/m² for this one", "GaN ends, before relaxing and in one cell of its face, in Ga₂N₂, Ga₂N₂ at 1.6 Å", "Ag₂ZnSnS₄ ends, before relaxing and in one cell of its face, in Ag, S₂ at 1.6 Å (the cut goes through a plane of Ag₂, and leaves it partly filled, with Ag)"], "other_endings": [], "bonding": "shortest distance across 2.17 Å (Ag–N, the film's atom first); contacts within 1.17 times their covalent radii and 0.7 Å of both atoms' shortest: Ag–N 3.5 per nm² at 2.17 Å, S–Ga 3.5 per nm² at 2.61 Å, Ag–Ga 3.5 per nm² at 2.84 Å", "structure": {"cell_A": [[5.183, 0.0, 0.0], [0.0, 5.512, 0.0], [0.0, 0.0, 56.0]], "symbols": "Ga Ga N N Ga Ga N N Ga Ga N N Ga Ga N N Ga Ga N N Ga Ga N N Ga Ga N N Ga Ga N N Ga Ga N N Ga Ga N N Ga Ga N N Ga Ga N N Ag S S Zn Sn S S Ag Ag S S Zn Sn S S Ag Ag S S Zn Sn S S Ag Ag S S Zn Sn S S Ag", "substrate_atoms": 48, "positions_from_the_learned_potential_A": [[5.06, 0.73, 7.31], [2.46, 4.78, 7.31], [3.25, 0.93, 7.08], [0.66, 4.57, 7.08], [5.18, 3.65, 8.63], [2.59, 1.86, 8.63], [3.23, 3.68, 8.67], [0.64, 1.84, 8.67], [5.18, 0.91, 10.29], [2.59, 4.6, 10.29], [3.22, 0.93, 10.26], [0.63, 4.58, 10.26], [5.18, 3.67, 11.85], [2.59, 1.84, 11.85], [3.23, 3.67, 11.85], [0.64, 1.84, 11.85], [5.18, 0.92, 13.44], [2.59, 4.59, 13.44], [3.23, 0.92, 13.44], [0.64, 4.59, 13.44], [5.18, 3.67, 15.03], [2.59, 1.84, 15.03], [3.23, 3.67, 15.03], [0.64, 1.84, 15.03], [5.18, 0.92, 16.63], [2.59, 4.59, 16.63], [3.23, 0.92, 16.63], [0.64, 4.59, 16.63], [5.18, 3.67, 18.22], [2.59, 1.84, 18.22], [3.23, 3.67, 18.22], [0.64, 1.84, 18.22], [5.18, 0.91, 19.79], [2.59, 4.59, 19.81], [3.23, 0.92, 19.81], [0.64, 4.59, 19.8], [5.18, 3.67, 21.38], [2.59, 1.85, 21.39], [3.23, 3.68, 21.39], [0.64, 1.83, 21.37], [5.18, 0.9, 22.95], [2.6, 4.6, 23.03], [3.23, 0.92, 23.01], [0.65, 4.58, 22.98], [5.09, 3.55, 24.44], [2.53, 1.99, 24.49], [3.25, 3.71, 24.57], [0.67, 1.83, 24.48], [1.76, 2.71, 48.92], [3.35, 4.3, 48.49], [0.19, 1.09, 48.49], [4.36, 2.7, 47.07], [1.77, 5.46, 47.02], [3.1, 1.38, 45.6], [0.44, 4.02, 45.6], [4.36, 5.45, 43.92], [1.77, 2.69, 43.92], [0.51, 1.28, 42.24], [3.02, 4.12, 42.24], [1.76, 5.45, 40.81], [4.35, 2.69, 40.81], [0.51, 4.1, 39.38], [3.01, 1.27, 39.39], [1.77, 2.69, 37.7], [4.36, 5.45, 37.71], [3.1, 4.03, 36.03], [0.43, 1.36, 36.02], [4.35, 2.69, 34.6], [1.76, 5.45, 34.6], [3.1, 1.34, 33.17], [0.42, 4.03, 33.17], [4.36, 5.45, 31.49], [1.77, 2.69, 31.49], [0.46, 1.31, 29.79], [3.01, 4.13, 29.82], [1.74, 5.47, 28.41], [4.3, 2.74, 28.35], [0.75, 3.88, 26.98], [2.98, 1.27, 26.94], [5.16, 0.45, 26.0]], "relaxed_positions_A": [[5.06, 0.73, 7.31], [2.46, 4.78, 7.31], [3.25, 0.93, 7.08], [0.66, 4.57, 7.08], [5.18, 3.65, 8.63], [2.59, 1.86, 8.63], [3.23, 3.68, 8.67], [0.64, 1.84, 8.67], [5.18, 0.91, 10.29], [2.59, 4.6, 10.29], [3.22, 0.93, 10.26], [0.63, 4.58, 10.26], [5.18, 3.67, 11.85], [2.59, 1.84, 11.85], [3.23, 3.67, 11.85], [0.64, 1.84, 11.85], [5.18, 0.92, 13.44], [2.59, 4.59, 13.44], [3.23, 0.92, 13.44], [0.64, 4.59, 13.44], [5.18, 3.67, 15.03], [2.59, 1.84, 15.03], [3.23, 3.67, 15.03], [0.64, 1.84, 15.03], [5.18, 0.92, 16.63], [2.59, 4.59, 16.63], [3.23, 0.92, 16.63], [0.64, 4.59, 16.63], [5.18, 3.67, 18.22], [2.59, 1.84, 18.22], [3.23, 3.67, 18.22], [0.64, 1.84, 18.22], [5.18, 0.91, 19.79], [2.59, 4.59, 19.81], [3.23, 0.92, 19.81], [0.64, 4.59, 19.8], [5.18, 3.67, 21.38], [2.59, 1.85, 21.4], [3.23, 3.68, 21.39], [0.64, 1.83, 21.37], [5.18, 0.9, 22.95], [2.6, 4.6, 23.03], [3.23, 0.92, 23.01], [0.65, 4.59, 22.98], [5.09, 3.56, 24.44], [2.53, 1.98, 24.49], [3.25, 3.7, 24.57], [0.66, 1.83, 24.48], [1.76, 2.71, 48.94], [3.34, 4.31, 48.51], [0.19, 1.1, 48.51], [4.35, 2.7, 47.09], [1.77, 5.46, 47.04], [3.09, 1.38, 45.62], [0.44, 4.02, 45.62], [4.36, 5.45, 43.94], [1.76, 2.7, 43.94], [0.5, 1.28, 42.26], [3.02, 4.12, 42.26], [1.75, 5.45, 40.83], [4.35, 2.7, 40.83], [0.51, 4.1, 39.4], [3.01, 1.28, 39.41], [1.76, 2.7, 37.72], [4.36, 5.45, 37.73], [3.09, 4.04, 36.05], [0.43, 1.36, 36.04], [4.34, 2.7, 34.62], [1.75, 5.45, 34.62], [3.1, 1.34, 33.19], [0.42, 4.04, 33.19], [4.36, 5.45, 31.5], [1.76, 2.7, 31.51], [0.45, 1.31, 29.81], [3.01, 4.14, 29.84], [1.73, 5.47, 28.42], [4.3, 2.74, 28.36], [0.75, 3.88, 27.0], [2.99, 1.26, 26.96], [5.17, 0.42, 25.99]], "largest_force_eV_per_A": 0.025}, "notes_on_the_results": {"known_limit": "Our DFT code often warns that a k-mesh, which is shifted off Γ, lacks the crystal's symmetry. For 107 bulk crystals with that warning, the HSE06 gaps were within 0.1 eV of VASP's. Its effect on the slabs is untested. ", "warnings": ["Ag₂ZnSnS₄'s bare levels, and so the dipole, are those of its partly filled plane, and may be far from a real surface's. So may the line-up, where the crystals hardly bond.", "Alone, the slab of Ag₂ZnSnS₄ has rearranged, moving an atom of Ag by 1.2 Å. Its bare levels are that slab's, and the work is measured against it."]}, "run_times": ["structure search with the learned potential PET-MAD and D3 (80 atoms): 137 s on 16 vCPUs (Intel Xeon).", "r²SCAN+rVV10 potentials and edges of a bulk crystal in our DFT code, 2 runs (4 to 8 atoms): 5 to 6 s each on 16 vCPUs (AMD EPYC, Intel Xeon).", "HSE06 band edges of a bulk crystal in our DFT code, 2 runs (4 to 8 atoms): 9 to 12 s each on 16 vCPUs (AMD EPYC, Intel Xeon).", "r²SCAN+rVV10 relaxation of a slab in our DFT code, 3 runs (32 to 80 atoms): 52 to 147 s each on 16 vCPUs (AMD EPYC, Intel Xeon).", "r²SCAN+rVV10 single point of a slab in our DFT code, 3 runs (32 to 80 atoms): 16 to 169 s each on 16 vCPUs (AMD EPYC, Intel Xeon)."]}